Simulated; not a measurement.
{"material": "Pmn2₁ Cu₂CdSiSe₄(010) on P6₃mc CdS(10-10)", "family": "junctions of semiconductors and insulators", "design": {"substrate": "CdS", "film": "Cu2CdSiSe4", "fit": 1}, "method": "One abrupt interface between two stoichiometric slabs in vacuum, at 0 K, with the film strained to the substrate. Indices are on the axes of each space group's standard setting. Each crystal was relaxed beforehand in r²SCAN+rVV10 in VASP. The learned potential PET-MAD ranked its faces and endings, and with D3 chose the arrangement, and but for magnetic metals and some other magnets set the film's thinning and inner displacements and each slab's far face, which DFT holds as they are. r²SCAN+rVV10 in our DFT code (PAW, 480 eV, dipole correction) relaxed up to 6 Å on each side of the interface, and the same atoms of each slab alone, for up to three pairs of endings. The values are those of the pair with the highest work of separation less the cost of its two cuts, which is the potential's less what the bare slabs gain in DFT. Band edges are those of the unstrained bulk crystals in HSE06, plus any spin–orbit shift from r²SCAN in VASP, lined up by the atoms' potentials in each slab's middle, and followed to the interface along any field there.", "check_against_measurements": {"summary": "The valence offsets were compared with published measurements on 103 pairs, whatever face was measured, and the conduction offsets on 40, many of them derived from measured gaps. They were 0.91 and 0.93 eV off (root mean square). Half of the valence offsets were within 0.38 eV, but 19 missed by over 1 eV, and the worst by 3.9 eV. Sorted afterwards, those with a face that is said to be made neutral by a partly filled plane, or with a warning of a field, did no better than predicting no change, and those with a gap of over 6 eV were about 1.2 eV off. The work and the dipole are unchecked. About a fifth of the library was added after this comparison: most of its magnets, ordered alloys and semimetals, every crystal of over 24 atoms, and those with Pr, Nd or a noble gas.", "properties": {"valence offset": {"bar": "missed, with a mean error in a change of 0.92 eV, against a bar of 0.35 and 1.76 for predicting no change", "least_change_taken_as_resolved": "0.95 eV"}, "conduction offset": {"bar": "missed, with a mean error in a change of 0.70 eV, against a bar of 0.35 and 1.42 for predicting no change", "least_change_taken_as_resolved": "0.95 eV"}}}, "warnings": ["Nothing tests how far the two crystals would react in time, or whether this interface could be grown. Other faces, endings or oxygen contents can give very different values."], "substrate": {"formula": "CdS", "space_group": "P6_3mc", "lattice_lengths_A": [4.149, 4.149, 6.761], "face": "(10-10)", "cells_in_the_ending": 1, "outer_planes_before_relaxing": "CdS, CdS at 1.2 Å", "on_the_relaxed_bare_face": "each element's outermost atom lies at a depth of 0.0 Å for S and 0.8 Å for Cd", "hse06_gap_eV": 2.19, "r2scan_rvv10_gap_without_spin_orbit_coupling_eV": 1.59, "spin_orbit_coupling_included": true, "bare_ionisation_energy_eV": 6.74, "bare_electron_affinity_eV": 4.55}, "film": {"formula": "Cu2CdSiSe4", "space_group": "Pmn2_1", "lattice_lengths_A": [7.989, 6.775, 6.556], "face": "(010)", "cells_in_the_ending": 1, "outer_planes_before_relaxing": "Cu₂Se₂, SiSe at 1.0 Å, CdSe at 1.3 Å", "on_the_relaxed_bare_face": "each element's outermost atom lies at a depth of 0.0 Å for Se, 0.7 Å for Cu, 1.1 Å for Si and 1.2 Å for Cd", "note": "The lattice lengths are the unstrained crystal's, and the bare levels the strained film's.", "hse06_gap_eV": 1.57, "r2scan_rvv10_gap_without_spin_orbit_coupling_eV": 0.8, "spin_orbit_coupling_included": true, "bare_ionisation_energy_eV": 5.59, "bare_electron_affinity_eV": 4.02}, "fit": "1 cell of Cu₂CdSiSe₄(010) on 2 of CdS(10-10), with [001] along [0001], in 56.1 Å² and 112 atoms; the film is strained by +3.9% and +3.1% in the plane and −3.0% along its normal", "values": {"valence_offset_eV": 0.75, "conduction_offset_eV": 0.13, "work_of_separation_J_per_m2": 0.8, "shortest_distance_across_A": 2.25, "interface_dipole_eV": -0.39, "alignment": "between types I and II, as the two conduction edges are nearly level"}, "standard_errors": {}, "definitions": {"valence_offset_eV": "The film's valence edge less the substrate's.", "conduction_offset_eV": "The film's conduction edge less the substrate's.", "work_of_separation_J_per_m2": "The energy to part the interface into two relaxed slabs, with the film still strained.", "shortest_distance_across_A": "The shortest distance between an atom of the substrate and one of the film.", "interface_dipole_eV": "How far joining raises the film's levels against the substrate's, from where a common vacuum level puts them."}, "search": ["the learned potential PET-MAD, with D3's dispersion, relaxed 32 placings, and has a work of separation of 0.80 J/m² for this one", "CdS ends, before relaxing and in one cell of its face, in CdS, CdS at 1.2 Å", "Cu₂CdSiSe₄ ends, before relaxing and in one cell of its face, in Cu₂Se₂, SiSe at 1.0 Å, CdSe at 1.3 Å"], "other_endings": [], "bonding": "shortest distance across 2.25 Å (Cu–S, the film's atom first); contacts within 1.17 times their covalent radii and 0.7 Å of both atoms' shortest: Cu–S 3.6 per nm² at 2.25–2.26 Å, Se–Cd 3.6 per nm² at 2.74 Å", "structure": {"cell_A": [[0.0, 6.761, 0.0], [-8.298, 0.0, 0.0], [0.0, 0.0, 60.48]], "symbols": "Cd S Cd S Cd S Cd S Cd S Cd S Cd S Cd S Cd S Cd S Cd S Cd S Cd S Cd S Cd S Cd S Cd S Cd S Cd S Cd S Cd S Cd S Cd S Cd S Se Se Cu Cu Se Si Cd Se Se Cd Si Se Cu Cu Se Se Se Se Cu Cu Se Si Cd Se Se Cd Si Se Cu Cu Se Se Se Se Cu Cu Se Si Cd Se Se Cd Si Se Cu Cu Se Se Se Se Cu Cu Se Si Cd Se Se Cd Si Se Cu Cu Se Se", "substrate_atoms": 48, "positions_from_the_learned_potential_A": [[-2.07, 6.3, 8.2], [-2.07, 4.02, 7.45], [-4.15, 3.36, 8.69], [-4.15, 0.77, 8.83], [-8.3, 6.71, 11.25], [-8.3, 4.18, 11.15], [-2.07, 3.38, 12.38], [-2.07, 0.84, 12.38], [-2.07, 0.0, 14.77], [-2.07, 4.22, 14.77], [-4.15, 3.38, 15.97], [-4.15, 0.84, 15.97], [-0.0, 0.0, 18.37], [-0.0, 4.22, 18.37], [-2.07, 3.38, 19.56], [-2.07, 0.84, 19.56], [-2.07, 0.0, 21.96], [-2.07, 4.22, 21.96], [-4.15, 3.39, 23.16], [-4.15, 0.84, 23.15], [-0.0, 0.03, 25.59], [-0.0, 4.23, 25.48], [-2.03, 3.28, 26.6], [-2.1, 0.79, 26.78], [-6.22, 6.3, 8.2], [-6.22, 4.02, 7.45], [-8.3, 3.36, 8.69], [-8.3, 0.77, 8.83], [-4.15, 6.71, 11.25], [-4.15, 4.18, 11.15], [-6.22, 3.38, 12.38], [-6.22, 0.84, 12.38], [-6.22, 0.0, 14.77], [-6.22, 4.22, 14.77], [-8.3, 3.38, 15.97], [-8.3, 0.84, 15.97], [-4.15, 0.0, 18.37], [-4.15, 4.22, 18.37], [-6.22, 3.38, 19.56], [-6.22, 0.84, 19.56], [-6.22, 0.0, 21.96], [-6.22, 4.22, 21.96], [-0.0, 3.35, 23.11], [-0.0, 0.82, 23.17], [-4.15, 0.01, 25.54], [-4.15, 4.21, 25.58], [-6.26, 3.28, 26.6], [-6.2, 0.79, 26.78], [-6.01, 1.04, 53.03], [-2.29, 1.04, 53.03], [-6.12, 3.27, 52.31], [-2.18, 3.27, 52.3], [-4.15, 4.62, 52.36], [-4.15, 0.19, 51.99], [-8.3, 0.18, 51.83], [-0.0, 4.2, 51.87], [-4.14, 0.78, 49.75], [-4.16, 3.48, 49.88], [-0.01, 3.55, 49.66], [-0.0, 1.24, 49.37], [-6.22, 0.14, 48.73], [-2.06, 0.11, 48.72], [-6.44, 4.45, 48.64], [-1.88, 4.44, 48.64], [-6.02, 1.06, 46.48], [-2.29, 1.07, 46.48], [-6.22, 3.49, 46.4], [-2.08, 3.52, 46.38], [-4.15, 4.62, 45.69], [-4.15, 0.18, 45.43], [-8.3, 0.13, 45.29], [-8.29, 4.18, 45.33], [-4.14, 0.8, 43.22], [-4.15, 3.51, 43.26], [-0.01, 3.55, 43.12], [-0.0, 1.23, 42.86], [-6.22, 0.14, 42.17], [-2.06, 0.11, 42.15], [-6.44, 4.45, 42.07], [-1.88, 4.44, 42.07], [-6.02, 1.06, 39.91], [-2.29, 1.07, 39.91], [-6.22, 3.49, 39.83], [-2.08, 3.52, 39.81], [-4.15, 4.62, 39.12], [-4.15, 0.18, 38.86], [-8.3, 0.13, 38.72], [-8.29, 4.18, 38.76], [-4.14, 0.8, 36.65], [-4.15, 3.51, 36.69], [-0.01, 3.55, 36.55], [-0.0, 1.23, 36.29], [-6.22, 0.14, 35.6], [-2.06, 0.11, 35.58], [-6.44, 4.45, 35.5], [-1.88, 4.44, 35.5], [-6.02, 1.06, 33.35], [-2.29, 1.07, 33.34], [-6.21, 3.49, 33.27], [-2.09, 3.5, 33.25], [-4.15, 4.63, 32.61], [-4.15, 0.18, 32.29], [-0.01, 0.12, 32.19], [-8.3, 4.18, 32.25], [-4.15, 0.77, 30.06], [-4.15, 3.44, 30.24], [-0.0, 3.52, 30.05], [-0.01, 1.23, 29.8], [-6.25, 0.17, 28.95], [-2.06, 0.17, 28.95], [-6.42, 4.46, 29.07], [-1.89, 4.46, 29.07]], "relaxed_positions_A": [[-2.07, 6.3, 8.2], [-2.07, 4.02, 7.45], [-4.15, 3.36, 8.69], [-4.15, 0.77, 8.83], [-8.3, 6.71, 11.25], [-8.3, 4.18, 11.15], [-2.07, 3.38, 12.38], [-2.07, 0.84, 12.38], [-2.07, 0.0, 14.77], [-2.07, 4.22, 14.77], [-4.15, 3.38, 15.97], [-4.15, 0.84, 15.97], [0.0, 0.0, 18.37], [0.0, 4.22, 18.37], [-2.07, 3.38, 19.56], [-2.07, 0.84, 19.56], [-2.07, 0.0, 21.96], [-2.07, 4.22, 21.96], [-4.15, 3.39, 23.16], [-4.15, 0.84, 23.15], [-0.0, 0.03, 25.59], [-0.0, 4.23, 25.48], [-2.03, 3.28, 26.6], [-2.1, 0.79, 26.78], [-6.22, 6.3, 8.2], [-6.22, 4.02, 7.45], [-8.3, 3.36, 8.69], [-8.3, 0.77, 8.83], [-4.15, 6.71, 11.25], [-4.15, 4.18, 11.15], [-6.22, 3.38, 12.38], [-6.22, 0.84, 12.38], [-6.22, 0.0, 14.77], [-6.22, 4.22, 14.77], [-8.3, 3.38, 15.97], [-8.3, 0.84, 15.97], [-4.15, 0.0, 18.37], [-4.15, 4.22, 18.37], [-6.22, 3.38, 19.56], [-6.22, 0.84, 19.56], [-6.22, 0.0, 21.96], [-6.22, 4.22, 21.96], [-0.0, 3.35, 23.11], [-0.0, 0.82, 23.17], [-4.15, 0.01, 25.54], [-4.15, 4.21, 25.58], [-6.26, 3.28, 26.6], [-6.2, 0.79, 26.78], [-6.01, 1.04, 53.03], [-2.29, 1.04, 53.03], [-6.12, 3.27, 52.31], [-2.18, 3.27, 52.3], [-4.15, 4.62, 52.36], [-4.15, 0.19, 51.99], [-8.3, 0.18, 51.83], [-0.0, 4.2, 51.87], [-4.14, 0.78, 49.75], [-4.16, 3.48, 49.88], [-0.01, 3.55, 49.66], [-0.0, 1.24, 49.37], [-6.22, 0.14, 48.73], [-2.06, 0.11, 48.72], [-6.44, 4.45, 48.64], [-1.88, 4.44, 48.64], [-6.02, 1.06, 46.48], [-2.29, 1.07, 46.48], [-6.22, 3.49, 46.4], [-2.08, 3.52, 46.38], [-4.15, 4.62, 45.69], [-4.15, 0.18, 45.43], [-8.3, 0.13, 45.29], [-8.29, 4.18, 45.33], [-4.14, 0.8, 43.22], [-4.15, 3.51, 43.26], [-0.01, 3.55, 43.12], [-0.0, 1.23, 42.86], [-6.22, 0.14, 42.17], [-2.06, 0.11, 42.15], [-6.44, 4.45, 42.07], [-1.88, 4.44, 42.07], [-6.02, 1.06, 39.91], [-2.29, 1.07, 39.91], [-6.22, 3.49, 39.83], [-2.08, 3.52, 39.81], [-4.15, 4.62, 39.12], [-4.15, 0.18, 38.86], [-8.3, 0.13, 38.72], [-8.29, 4.18, 38.76], [-4.14, 0.8, 36.65], [-4.15, 3.51, 36.69], [-0.01, 3.55, 36.55], [-0.0, 1.23, 36.29], [-6.22, 0.14, 35.6], [-2.06, 0.11, 35.58], [-6.44, 4.45, 35.5], [-1.88, 4.44, 35.5], [-6.02, 1.06, 33.35], [-2.29, 1.07, 33.34], [-6.21, 3.49, 33.27], [-2.09, 3.5, 33.25], [-4.15, 4.63, 32.61], [-4.15, 0.18, 32.29], [-0.01, 0.12, 32.19], [-8.3, 4.18, 32.25], [-4.15, 0.77, 30.06], [-4.15, 3.44, 30.24], [-0.0, 3.52, 30.05], [-0.01, 1.23, 29.8], [-6.25, 0.17, 28.95], [-2.06, 0.17, 28.95], [-6.42, 4.46, 29.07], [-1.89, 4.46, 29.07]], "largest_force_eV_per_A": 0.071}, "run_times": ["structure search with the learned potential PET-MAD and D3 (112 atoms): 285 s on 16 vCPUs (AMD EPYC).", "r²SCAN+rVV10 potentials and edges of a bulk crystal in our DFT code, 2 runs (4 to 16 atoms): 5 to 9 s each on 16 vCPUs (AMD EPYC, Intel Xeon).", "HSE06 band edges of a bulk crystal in our DFT code, 2 runs (4 to 16 atoms): 16 to 23 s each on 16 vCPUs (AMD EPYC, Intel Xeon).", "r²SCAN+rVV10 relaxation of a slab in our DFT code, 3 runs (48 to 112 atoms): 25 to 236 s each on 16 vCPUs (AMD EPYC, Intel Xeon).", "r²SCAN+rVV10 single point of a slab in our DFT code, 3 runs (48 to 112 atoms): 46 to 350 s each on 16 vCPUs (AMD EPYC, Intel Xeon)."]}